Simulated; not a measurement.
{"formula": "NaTlS2O7", "space_group": "P-1", "property": "orbital make-up of the electronic states", "method": {"name": "r²SCAN, with Löwdin's projections of the states", "program": "our DFT code", "known_error": "In our tests on 61 crystals, our DFT code and VASP agreed within 0.05 eV on a centre and 1 point on a share nine times in ten, but another choice of orbitals often changes a share by 10 to 60% of itself, and typically moves a centre by 0.1 eV, or by 0.3 for an early metal's d and 0.7 for a metal's p."}, "notes": ["Our DFT code projects the states on free atoms' orbitals, made orthogonal by Löwdin's method, and our own script averages over energy, so counts and shares are approximate.", "A shell's centre is the mean energy of the middle 80% of its filled states, over all its element's atoms, and its marks are the means around their 10% and 90% points. Its count includes its share of the bonds, so a formally empty shell has one too.", "Energies are from the valence-band top, and states are counted down to −12 eV, or −17 for Tl 6s. A shell may have gaps between its marks, so its centre is a mean and needn't be a level. Weight in a distant band can pull a mark far out, and the centre too.", "The shares of the highest filled and the lowest empty state are means over any states that are degenerate with them. Those within 0.3 eV can differ, since a flatter band nearby can outweigh that state.", "The rest of the states lies in shells that aren't named, such as most elements' outer s, or in no orbital, as between the atoms. Most metals' empty p shells aren't projected on, so their neighbours' counts and shares take in part of that weight.", "These states are calculated without spin–orbit coupling, which would split Tl 6p.", "The remaining notes are on the crystal's structure and ground state.", "The gap in r²SCAN is typically 20 to 30% too narrow, by our tests.", "With spin–orbit coupling a gap in r²SCAN is usually too narrow, so it needn't be nearer the real one than the gap without."], "caution": "Some of these results are doubtful; see the notes after them.", "structure": {"cell": {"a": 5.955, "b": 7.274, "c": 7.587, "alpha": 100.46, "beta": 90.82, "gamma": 93.68}, "sites": [["Na", "2i", 0.2014, 0.1458, 0.3981], ["Tl", "2i", 0.2211, 0.2836, 0.9268], ["S", "2i", 0.2806, 0.6723, 0.4167], ["S", "2i", 0.2957, 0.7844, 0.8058], ["O", "2i", 0.0963, 0.8902, 0.8074], ["O", "2i", 0.1104, 0.8068, 0.4092], ["O", "2i", 0.2251, 0.4878, 0.3135], ["O", "2i", 0.2721, 0.6253, 0.6222], ["O", "2i", 0.2974, 0.6683, 0.9421], ["O", "2i", 0.4931, 0.25, 0.6027], ["O", "2i", 0.4958, 0.1046, 0.2042]], "relaxed_in": "r²SCAN", "starting_structure": "a guess, made by putting other elements into another crystal's structure, and relaxing or resizing it with learned potentials"}, "values": {"filled_shells": {"Tl 6s": {"electrons_per_atom": 1.9, "centre_eV": -1.6, "lower_mark_eV": -4.2, "upper_mark_eV": -0.1}, "Tl 6p": {"electrons_per_atom": 0.4, "centre_eV": -3.73, "lower_mark_eV": -7.4, "upper_mark_eV": -1.3}, "S 3p": {"electrons_per_atom": 1.3, "centre_eV": -6.27, "lower_mark_eV": -10.7, "upper_mark_eV": -3.5}, "O 2p": {"electrons_per_atom": 4.8, "centre_eV": -2.86, "lower_mark_eV": -6.7, "upper_mark_eV": -0.5}}, "shares_within_0.3_eV_of_the_valence_band_top_percent": {"O 2p": 84, "Tl 6s": 14, "the rest": 1}, "shares_within_0.3_eV_of_the_conduction_band_bottom_percent": {"Tl 6p": 74, "O 2p": 5, "S 3p": 3, "Tl 6s": 1, "the rest": 18}, "shares_of_the_highest_filled_state_percent": {"O 2p": 68, "Tl 6s": 29, "the rest": 2}, "shares_of_the_lowest_empty_state_percent": {"Tl 6p": 77, "O 2p": 4, "S 3p": 3, "Tl 6s": 1, "the rest": 16}}, "ground_state": {"method": "r²SCAN", "program": "our DFT code", "energy_above_hull_meV_per_atom": 0, "magnetic_order": "none"}, "notes_on_the_results": {"notes": ["What a shell has below the lowest energy that is counted, as in the 2s bands of N, O and F, is left out, so its count can be short. That limit may run through a band here, so the marks and centres of S 3p may depend on it."]}, "run_times": {"this_property": ["Our DFT code, r²SCAN single point with density of states (22 atoms, 80 k-points, 640-point k-mesh for the density of states): 98 s on 16 vCPUs (Intel Xeon)."]}}